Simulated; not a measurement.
{"property": "nucleation of a metal on a surface: a small cluster, flat against heaped", "metal": "Bi", "atoms": 5, "substrate": "hydroxylated monoclinic HfO₂(-111), with 2.3 terminal OH and 2.3 bridging OH per nm²", "series": ["Bi clusters on hydroxylated monoclinic HfO₂(-111), with 2.3 terminal OH and 2.3 bridging OH per nm², by the number of atoms", "Clusters of 5 atoms on hydroxylated monoclinic HfO₂(-111), with 2.3 terminal OH and 2.3 bridging OH per nm², by the metal", "Clusters of 5 Bi atoms, by the substrate"], "slab": "The slab was cut from the bulk crystal, with 3 trilayers, of which the lowest is held. Water was split on it, at places that were sought with the learned potential PET-MAD and ranked in r²SCAN+rVV10. Its back has the same ending, which is held too. Its cell has 126 atoms. A terminal OH can lean over to bridge two Hf at almost no change of energy, so an adsorbate can move it. On the like face of ZrO₂ every OH is bridging.", "method": "Plane-wave PAW DFT, with a dipole correction, a 2×2 k-mesh and 0.03 eV of Gaussian smearing, from which the energies are extrapolated to none. r²SCAN+rVV10 (cutoff 570 eV) chose the structures. PBEsol (510 eV) and rev-vdW-DF2 (510 eV) relaxed those again wherever they give a value, with no wider search. All are on r²SCAN+rVV10's lattice. In the DFT code each final energy had a search for lower electronic states with collinear spins, which doesn't try every magnetic order. There is no spin–orbit, zero-point or thermal term, and no vibrations were calculated. The free atom is in each method's lowest state, which needn't be the real atom's.", "search": "The learned potentials PET-MAD-S v1.6.0 and PET-OMat-S v1.0.0 (with D3) and a third one relaxed 490 random, grown and altered starts, and any that split or came within 4.3 Å of its periodic image was dropped. r²SCAN+rVV10 at 450 eV on a 1×1 k-mesh shifted off Γ began to relax 20 of their low structures, and went on with 7, of which 3 had the full settings. A potential also chose some of the relaxations' steps, but every structure here ends on DFT's own forces (at most 0.06 eV/Å, or 0.08 in the other relaxed methods).", "definitions": "A cluster is heaped if an atom sits on top of others, or stands over 1.2 Å above one and clearly further from the slab, so an upright one counts. Any other is called flat, and can be tilted, puckered or even three-dimensional. Either may be a saddle. One under which a bond of the slab has parted counts apart, as reacted. Reactions, alloying and defects weren't searched for. But for their difference, the energies are of the lower of flat and heaped, and a positive binding is a gain.", "known_errors": "This method missed our own marks against measurements. In r²SCAN+rVV10, dimers' binding on metals had a median error of 47% (0.09 eV; always guessing the measured median gives 34%), too strong in 6 of 14, with the right sign in 10 of 11 changes over 0.1 eV. Lone atoms' binding, nearly all on metals, had a median error of 26% (0.53 eV; always guessing the measured median gives 15%), too strong in 21 of 26, with the right sign in 48 of 62 changes over 0.1 eV. Whether the flat cluster of six is the lower gave the observed wetting in 50 of 59 pairs, and wrongly said 'wets' in 9 and 'does not wet' in 0, while guessing that metals alone are wetted gets 50. No nitride, silica or passivated face was among these. A search of twice the effort from another seed, on 25 random pairs of this sort, ended over 0.1 eV lower for 8 of 129 structures and as much higher for 1 (by at most 1.2 eV, or 11% of that one's binding against free atoms). It found 6 forms that the first hadn't, and missed 3. With a denser mesh (and a metal one layer thicker) or a wider sheet, the binding per atom of 12 clusters of four against free atoms moved by at most 0.09 eV (2%). Heaped less flat moved by at most 0.11 eV (10% of its mean size), but for one case whose new search missed the lowest heap, by 2.0 eV.", "note": "Its flat form's atoms differ in height by 0.9 Å, so that form isn't a level layer.", "energies_eV": {"heaped less flat, for the whole cluster (positive if flat is lower)": {"r²SCAN+rVV10": -1.41, "PBEsol": -1.54, "rev-vdW-DF2": -1.35}, "binding per atom, against lone adatoms": {"r²SCAN+rVV10": 1.41, "PBEsol": 1.66, "rev-vdW-DF2": 1.51}, "binding of the last atom, against a lone adatom": {"r²SCAN+rVV10": 0.94, "PBEsol": 1.17, "rev-vdW-DF2": 1.02}, "binding per atom, against free atoms": {"r²SCAN+rVV10": 2.09, "PBEsol": 2.39, "rev-vdW-DF2": 2.31}, "binding against two clusters, of 3 and 2 atoms": {"r²SCAN+rVV10": 1.42, "PBEsol": 1.67, "rev-vdW-DF2": 1.47}}, "agreement_on_the_sign": {"heaped less flat, for the whole cluster (positive if flat is lower)": "all 3 methods agree", "binding per atom, against lone adatoms": "all 3 methods agree"}, "structures_in_r²SCAN+rVV10": {"surface_cell_ang": [[11.87, 0.0], [-4.94, 11.03]], "flat": {"shape": "planar", "raised_atoms": 0, "distances_between_neighbours_ang": [2.82, 2.88, 2.94, 3.0, 3.31], "each_atom's_nearest_in_the_slab_ang": ["O 3.11, Hf 3.21, H 3.37, H 3.46, O 3.56", "O 2.40, H 2.74", "O 3.17, H 3.38", "O 2.39", "O 2.97, H 3.14, O 3.16, O 3.35, H 3.36"], "heights_over_the_clean_slab's_highest_atom_but_H_ang": [1.49, 2.28, 1.86, 1.5, 1.33], "largest_move_of_a_slab_atom_but_H_ang": 0.21, "bader_charge_e": 0.28, "atoms'_Hirshfeld_moments_muB": [0.2, 0.0, 0.3, 0.2, 0.2], "moment_of_the_cell_muB": 1.0, "highest_filled_and_lowest_empty_level_on_the_mesh_from_the_vacuum_eV": [-4.31, -3.74], "binding_within_the_cluster_lifted_off_and_frozen_eV": 6.86, "binding_of_that_frozen_cluster_to_the_slab_eV": 2.17, "distance_to_its_periodic_image_ang": 5.7, "atoms_from_its_middle_ang": ["Bi -1.05 2.44 -0.20", "Bi 1.40 -3.20 0.59", "Bi -1.44 -3.05 0.17", "Bi 0.93 4.45 -0.19", "Bi 0.16 -0.64 -0.36"], "nearest_slab_atoms_ang": ["O 2.66 3.63 -1.63", "O 2.16 -3.88 -1.58", "H 3.10 -4.05 -1.38", "H 3.49 3.62 -1.13", "O 1.45 1.13 -2.37", "O -1.45 3.85 -2.95", "H -2.86 -0.26 -1.11", "O -1.25 0.01 -3.11", "O -2.09 -3.58 -2.89", "Hf -0.35 1.99 -3.30", "H 1.92 1.81 -1.85", "O 1.20 -1.45 -3.44"]}, "heaped": {"shape": "three-dimensional", "raised_atoms": 2, "distances_between_neighbours_ang": [2.96, 2.98, 3.0, 3.01, 3.03, 3.04, 3.05], "each_atom's_nearest_in_the_slab_ang": ["O 3.04, O 3.33, O 3.47, H 3.48", "H 5.02", "H 2.93", "H 3.21", "H 3.08, O 3.30, H 3.41, Hf 3.51"], "heights_over_the_clean_slab's_highest_atom_but_H_ang": [1.54, 4.3, 3.44, 1.89, 1.82], "largest_move_of_a_slab_atom_but_H_ang": 0.08, "bader_charge_e": 0.2, "atoms'_Hirshfeld_moments_muB": [-0.1, 0.1, -0.1, 0.1, 0.7], "moment_of_the_cell_muB": 1.0, "highest_filled_and_lowest_empty_level_on_the_mesh_from_the_vacuum_eV": [-4.69, -3.56], "binding_within_the_cluster_lifted_off_and_frozen_eV": 9.17, "binding_of_that_frozen_cluster_to_the_slab_eV": 1.26, "distance_to_its_periodic_image_ang": 8.7, "atoms_from_its_middle_ang": ["Bi 1.69 -0.03 -1.06", "Bi 0.76 -0.94 1.70", "Bi -1.74 0.49 0.84", "Bi -0.67 -1.89 -0.71", "Bi -0.05 2.37 -0.77"], "nearest_slab_atoms_ang": ["H -2.20 0.58 -2.05", "O 2.11 2.03 -3.25", "O -1.40 -2.72 -3.76", "O 1.86 -0.58 -4.33", "H 2.61 2.80 -2.86"]}}, "lone_adatom": {"binding_against_the_free_atom_eV": {"r²SCAN+rVV10": 0.67, "PBEsol": 0.73, "rev-vdW-DF2": 0.81}, "in_r²SCAN+rVV10": {"each_atom's_nearest_in_the_slab_ang": ["O 2.27"], "heights_over_the_clean_slab's_highest_atom_but_H_ang": [1.2], "largest_move_of_a_slab_atom_but_H_ang": 0.41, "bader_charge_e": 0.11, "atoms'_Hirshfeld_moments_muB": [0.9], "moment_of_the_cell_muB": 1.0, "highest_filled_and_lowest_empty_level_on_the_mesh_from_the_vacuum_eV": [-4.52, -3.11]}}, "free_atom's_unpaired_electrons": {"r²SCAN+rVV10": 3.0, "PBEsol": 3.0, "rev-vdW-DF2": 3.0, "HSE06+D3(BJ)": 3.0}, "clean_slab_in_r²SCAN+rVV10": {"band_edges_from_the_vacuum_on_a_2x2_mesh_through_Gamma_eV": [-7.01, -2.15]}, "other_runs": "Those of the lone adatom, the clean slab and the other references are in this pair's record of two atoms, and each smaller cluster's in its own.", "run_times": ["relaxations with a learned potential, and not DFT, 5 runs (131 atoms): 1 to 33 s each on one shared H100.", "search for a cluster's structures on the learned potential PET-MAD-S v1.6.0 (131 atoms): 1,264 s on 8 vCPUs (AMD EPYC).", "search for a cluster's structures on the learned potential PET-OMat-S v1.0.0 (131 atoms): 881 s on 8 vCPUs (AMD EPYC).", "r²SCAN+rVV10 points of a first look at a cluster, in the DFT code, 9 runs (131 atoms): 13 to 19 s each on one H100.", "r²SCAN+rVV10 points of a first look at a cluster (first steps chosen on PET-MAD-S v1.6.0, corrected to them), in the DFT code, 5 runs (131 atoms): 24 to 27 s each on one H100.", "r²SCAN+rVV10 points of a first look at a cluster (first steps chosen on PET-OMat-S v1.0.0, corrected to them), in the DFT code, 6 runs (131 atoms): 22 to 28 s each on one H100.", "r²SCAN+rVV10 points that relax a cluster (first steps chosen on PET-OMat-S v1.0.0, corrected to them), in the DFT code (131 atoms): 52 s on one H100.", "r²SCAN+rVV10 points that relax a cluster (first steps chosen on PET-MAD-S v1.6.0, corrected to them), in the DFT code (131 atoms): 116 s on one H100.", "r²SCAN+rVV10 points that relax a cluster, in the DFT code, 5 runs (131 atoms): 14 to 19 s each on one H100.", "r²SCAN+rVV10 points that relax a cluster, with the search for lower states (first steps chosen on PET-OMat-S v1.0.0, corrected to them), in the DFT code (131 atoms): 79 s on one H100.", "r²SCAN+rVV10 points that relax a cluster, with the search for lower states, in the DFT code, 2 runs (131 atoms): 39 to 49 s each on one H100.", "PBEsol points that relax a cluster, with the search for lower states (first steps chosen on PET-OMat-S v1.0.0, corrected to them), in the DFT code (131 atoms): 63 s on one H100.", "rev-vdW-DF2 points that relax a cluster, with the search for lower states (first steps chosen on PET-OMat-S v1.0.0, corrected to them), in the DFT code (131 atoms): 49 s on one H100.", "r²SCAN+rVV10 single points of a cluster lifted off its slab, with the search for lower states, in the DFT code, 2 runs (5 atoms): 13 s each on one H100.", "PBEsol points that relax a cluster, with the search for lower states, in the DFT code (131 atoms): 35 s on one H100.", "rev-vdW-DF2 points that relax a cluster, with the search for lower states, in the DFT code (131 atoms): 35 s on one H100."]}